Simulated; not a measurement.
{"formula": "AlCrS3", "space_group": "Pnma", "property": "effective masses", "method": {"name": "r²SCAN without spin–orbit coupling or phonons, as the bare bands' conductivity masses, averaged over each edge's carriers at 300 K", "program": "The DFT code and BoltzTraP2 26.3.1", "known_error": "We have no test on magnets, whose masses depend strongly on the functional."}, "notes": ["A carrier's mass is the harmonic mean over directions.", "The distance to the next band is the least at one k-point, among the states within 0.1 eV of the edge.", "The moments are held in their order, which a real crystal may have lost at 300 K. Another order, even of nearly the same energy, can halve or double a heavy mass.", "Coordinates of k are in the reciprocal axes of the conventional cell.", "The remaining notes are on the crystal's structure and ground state.", "r²SCAN can choose the wrong magnetic order, or give one to a crystal that really has none."], "caution": "Some of these results are doubtful; see the notes after them.", "values": {"electron_mass_mₑ": 2.1, "electron_masses_by_direction_mₑ": {"along b": 1.2, "along a": 1.9, "along c": 12}, "electron_density_of_states_mass_mₑ": 4.1, "effective_density_of_conduction_states_at_300_K_per_cm3": 2.1e+20, "conduction_bottom_at": "near k = (0.49, 0.26, 0)", "distance_to_the_next_conduction_band_of_its_spin_eV": 0.0, "hole_mass_mₑ": 2.5, "hole_masses_by_direction_mₑ": {"along b": 0.97, "along a": 6.4, "along c": 30}, "hole_density_of_states_mass_mₑ": 5.5, "effective_density_of_valence_states_at_300_K_per_cm3": 3.2e+20, "valence_top_at": "near k = (0.5, 0.16, 0.15)", "distance_to_the_next_valence_band_of_its_spin_eV": 0.08}, "structure": {"cell": {"a": 9.751, "b": 3.58, "c": 11.819}, "sites": [["Al", "4c", 0.2322, 0.25, 0.2046], ["Cr", "4c", 0.4045, 0.25, 0.8898], ["S", "4c", 0.2618, 0.25, 0.3917], ["S", "4c", 0.4045, 0.25, 0.6812], ["S", "4c", 0.4245, 0.25, 0.0962]], "relaxed_in": "r²SCAN", "starting_structure": "a guess, made by putting other elements into another crystal's structure, and relaxing or resizing it with learned potentials"}, "ground_state": {"method": "r²SCAN", "program": "dft", "energy_above_hull_meV_per_atom": 0, "magnetic_order": "antiferromagnetic"}, "notes_on_the_results": {"notes": ["HSE06 puts the valence top at Γ, so the holes' masses may differ from these.", "The remaining notes are on the crystal's structure and ground state.", "Without a U, the gap in r²SCAN of a compound with moments on an open d shell can be several times too narrow."]}, "run_times": {"this_property": ["r²SCAN single point with band energies, 6 runs (20 atoms, 96 k-points, spin-polarised): from 15 s (bands at 2 k-points) to 64 s (bands at 320 k-points) on 16 vCPUs (AMD EPYC), summing to 4.2 min.", "BoltzTraP2, band interpolation and Boltzmann transport (20 atoms, 24 bands, 543 irreducible k-points): 9 s on 4 vCPUs (AMD EPYC).", "Together these used 68 vCPU-minutes."]}}